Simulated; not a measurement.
{"formula": "Eu3P6O6N8", "space_group": "P-3", "property": "Bader charges", "method": {"name": "r²SCAN, with Bader's analysis of the density", "program": "our DFT code", "known_error": "In our tests on over 100 crystals, our DFT code's and VASP's mean charges of an element differed by 0.01 e in the median, and by about 0.3 e at most, in perchlorates, where our DFT code's match a calculation with all the electrons."}, "notes": ["A Bader charge is not an oxidation state: in a salt it's usually smaller, and in an alloy it also counts how the atoms share the space.", "Our own script averages the atoms' charges, and gives any maximum of the density on a bond between two like atoms of a non-metal or metalloid to those atoms.", "The remaining notes are on the crystal's structure and ground state.", "r²SCAN can make the volume of a compound of divalent Eu 5% too small.", "r²SCAN puts europium's filled 4f states too high, so the real gap may be much wider than r²SCAN's.", "r²SCAN can choose the wrong magnetic order, or give one to a crystal that really has none."], "caution": "The crystal's structure or ground state is in some doubt; see the notes after the results.", "structure": {"cell": {"a": 7.306, "c": 6.002}, "sites": [["Eu", "1a", 0, 0, 0], ["Eu", "2d", "1/3", "2/3", 0.1183], ["P", "6g", 0.1762, 0.3982, 0.6107], ["O", "6g", 0.0739, 0.365, 0.8401], ["N", "2d", "1/3", "2/3", 0.5791], ["N", "6g", 0.028, 0.3302, 0.393]], "relaxed_in": "r²SCAN", "starting_structure": "a guess, made by putting other elements into another crystal's structure, and relaxing or resizing it with learned potentials"}, "values": {"mean_charges_e": {"Eu": 1.67, "P": 3.7, "O": -1.57, "N": -2.22}, "mean_basin_volumes_Å3": {"Eu": 18.6, "P": 3.2, "O": 14.5, "N": 14.5}}, "ground_state": {"method": "r²SCAN", "program": "our DFT code", "energy_above_hull_meV_per_atom": 0, "magnetic_order": "ferromagnetic", "kind_of_order_is_decided_in_this_method": false}, "notes_on_the_results": {"notes": ["The remaining notes are on the crystal's structure and ground state.", "The magnetic order is undecided, since the lowest states are too close to rank with confidence.", "The gap depends on the order: in r²SCAN and on the same k-points, another state, with opposed spins and no net moment, has a gap that is 0.12 eV wider."]}, "run_times": {"this_property": ["Our DFT code, r²SCAN single point with Bader charges (23 atoms, 180 k-points, spin-polarised): 54 s on 16 vCPUs (Intel Xeon)."]}}